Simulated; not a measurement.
{"series": "Wet etching of [B(OH)₂F–F]⁻, with 3 further water molecules", "what_changes": "the etchant", "about": "These values are gathered from the members' own records, and the series may have further members that aren't given here. A pair of members is compared in the methods that have both. The methods disagree on it if two put it in opposite orders, each by more than any stated margin, and it's otherwise too close to tell if one is within that margin. Signs are counted likewise. A percentage is null where the mean size is within the margin. Agreement between methods doesn't show that they're right.", "quantities": [{"quantity": "the free-energy barrier at 25 °C, in kJ/mol, as the largest rise from the separate reactants, their complex or an intermediate", "methods_and_checks": ["Each cluster is a free molecule, whose name gives the bond that breaks after a dash, or as atoms 1 and 2 of its SMILES, and one step's rate isn't a film's etch rate. The functionals' values are def2-TZVPD single points by PySCF 2.15.1, in SMD water unless another continuum is named, on B3LYP-D4's structures, which a learned potential proposed, and with B3LYP-D4's vibrations. Any CCSD(T) is Psi4 1.11's DLPNO, with MP2's correction to the basis limit and ωB97M-V's solvation. The separate reactants are the cluster alone, and the etchant with its waters, each at 1 mol/L but for water, which is pure. Every method's barrier is along the path whose top is the lowest found by ωB97M-V, though it may start from a minimum beside that path, and every method's highest free energy is on that same path, which needn't be the lowest by the other methods. These calculations missed their check against measurements. ωB97M-V's barriers are 13 kJ/mol (17%) off on average for molecules in water, and order 49 of 53 clearly different pairs rightly, but its differences are about as far off as the measured ones are large. Against films' etch rates it's 27 kJ/mol (30%) off for Si, Ge and their compounds, and 44 (54%) too low for metals' oxides. It orders only 24 of 35 clear pairs of films rightly, and wrongly makes nitride faster than silica in dilute HF, and Ge slower than Si in H₂O₂.", {"for": ["OH⁻", "H₃O⁺ (hydrolysis)", "water, helped by HF"], "about": "Water's own path also runs in such a bath, so a barrier above water's doesn't mean that this etchant slows the step."}], "members": [{"member": "water", "note": "Dissociative.", "ωB97M-V": 58.0, "PBE0-D3(BJ)": 55.1, "r²SCAN-D4": 46.0, "LC-ωPBE-D3(BJ)": 63.9, "CCSD(T)": 64.4, "ωB97M-V in C-PCM": 52.7}, {"member": "OH⁻", "note": "Dissociative. Its record lists a doubt.", "ωB97M-V": 77.0, "PBE0-D3(BJ)": 75.1, "r²SCAN-D4": 64.3, "LC-ωPBE-D3(BJ)": 86.3, "CCSD(T)": 84.5, "ωB97M-V in C-PCM": 72.8}, {"member": "H₃O⁺ (hydrolysis)", "note": "Dissociative.", "ωB97M-V": 47.3, "PBE0-D3(BJ)": 49.5, "r²SCAN-D4": 48.4, "LC-ωPBE-D3(BJ)": 57.0, "CCSD(T)": 53.0, "ωB97M-V in C-PCM": 48.7}, {"member": "water, helped by HF", "note": "Dissociative.", "ωB97M-V": 61.0, "PBE0-D3(BJ)": 59.0, "r²SCAN-D4": 44.2, "LC-ωPBE-D3(BJ)": 70.0, "CCSD(T)": 70.1, "ωB97M-V in C-PCM": 62.0}], "agreement": {"margin": 4.0, "all methods": {"on_each_member's_sign": {"agree": 4, "disagree": 0}, "on_each_pair's_order": {"agree": 3, "disagree": 1, "too_close_to_tell": 2}}, "PBE0-D3(BJ) against ωB97M-V": {"on_each_member's_sign": {"agree": 4, "disagree": 0}, "on_each_pair's_order": {"agree": 5, "disagree": 0, "too_close_to_tell": 1}, "mean_difference": -1.15, "mean_absolute_difference_as_percent_of_the_mean_size": 3.7, "mean_absolute_difference_in_changes_between_members_as_percent_of_their_mean_size": 16.7}, "r²SCAN-D4 against ωB97M-V": {"on_each_member's_sign": {"agree": 4, "disagree": 0}, "on_each_pair's_order": {"agree": 3, "disagree": 1, "too_close_to_tell": 2}, "mean_difference": -10.1, "mean_absolute_difference_as_percent_of_the_mean_size": 17.5, "mean_absolute_difference_in_changes_between_members_as_percent_of_their_mean_size": 59.1}, "LC-ωPBE-D3(BJ) against ωB97M-V": {"on_each_member's_sign": {"agree": 4, "disagree": 0}, "on_each_pair's_order": {"agree": 5, "disagree": 0, "too_close_to_tell": 1}, "mean_difference": 8.47, "mean_absolute_difference_as_percent_of_the_mean_size": 13.9, "mean_absolute_difference_in_changes_between_members_as_percent_of_their_mean_size": 12.7}, "CCSD(T) against ωB97M-V": {"on_each_member's_sign": {"agree": 4, "disagree": 0}, "on_each_pair's_order": {"agree": 5, "disagree": 0, "too_close_to_tell": 1}, "mean_difference": 7.18, "mean_absolute_difference_as_percent_of_the_mean_size": 11.8, "mean_absolute_difference_in_changes_between_members_as_percent_of_their_mean_size": 12.3}, "ωB97M-V in C-PCM against ωB97M-V": {"on_each_member's_sign": {"agree": 4, "disagree": 0}, "on_each_pair's_order": {"agree": 4, "disagree": 0, "too_close_to_tell": 2}, "mean_difference": -1.77, "mean_absolute_difference_as_percent_of_the_mean_size": 4.9, "mean_absolute_difference_in_changes_between_members_as_percent_of_their_mean_size": 27.5}}}, {"quantity": "the path's highest free energy above the separate reactants at 25 °C, in kJ/mol", "methods_and_checks": ["Each cluster is a free molecule, whose name gives the bond that breaks after a dash, or as atoms 1 and 2 of its SMILES, and one step's rate isn't a film's etch rate. The functionals' values are def2-TZVPD single points by PySCF 2.15.1, in SMD water unless another continuum is named, on B3LYP-D4's structures, which a learned potential proposed, and with B3LYP-D4's vibrations. Any CCSD(T) is Psi4 1.11's DLPNO, with MP2's correction to the basis limit and ωB97M-V's solvation. The separate reactants are the cluster alone, and the etchant with its waters, each at 1 mol/L but for water, which is pure. Every method's barrier is along the path whose top is the lowest found by ωB97M-V, though it may start from a minimum beside that path, and every method's highest free energy is on that same path, which needn't be the lowest by the other methods. These calculations missed their check against measurements. ωB97M-V's barriers are 13 kJ/mol (17%) off on average for molecules in water, and order 49 of 53 clearly different pairs rightly, but its differences are about as far off as the measured ones are large. Against films' etch rates it's 27 kJ/mol (30%) off for Si, Ge and their compounds, and 44 (54%) too low for metals' oxides. It orders only 24 of 35 clear pairs of films rightly, and wrongly makes nitride faster than silica in dilute HF, and Ge slower than Si in H₂O₂.", {"for": ["OH⁻", "H₃O⁺ (hydrolysis)", "water, helped by HF"], "about": "Water's own path also runs in such a bath, so a barrier above water's doesn't mean that this etchant slows the step."}], "members": [{"member": "water", "ωB97M-V": 58.0, "PBE0-D3(BJ)": 55.1, "r²SCAN-D4": 46.0, "LC-ωPBE-D3(BJ)": 63.9, "CCSD(T)": 64.4, "ωB97M-V in C-PCM": 52.7}, {"member": "OH⁻", "ωB97M-V": 77.0, "PBE0-D3(BJ)": 75.1, "r²SCAN-D4": 64.3, "LC-ωPBE-D3(BJ)": 86.3, "CCSD(T)": 84.5, "ωB97M-V in C-PCM": 72.8}, {"member": "H₃O⁺ (hydrolysis)", "ωB97M-V": 46.1, "PBE0-D3(BJ)": 43.4, "r²SCAN-D4": 39.1, "LC-ωPBE-D3(BJ)": 57.0, "CCSD(T)": 49.9, "ωB97M-V in C-PCM": 29.3}, {"member": "water, helped by HF", "ωB97M-V": 61.0, "PBE0-D3(BJ)": 59.0, "r²SCAN-D4": 44.2, "LC-ωPBE-D3(BJ)": 70.0, "CCSD(T)": 70.1, "ωB97M-V in C-PCM": 62.0}], "agreement": {"margin": 4.0, "all methods": {"on_each_member's_sign": {"agree": 4, "disagree": 0}, "on_each_pair's_order": {"agree": 5, "disagree": 0, "too_close_to_tell": 1}}, "PBE0-D3(BJ) against ωB97M-V": {"on_each_member's_sign": {"agree": 4, "disagree": 0}, "on_each_pair's_order": {"agree": 5, "disagree": 0, "too_close_to_tell": 1}, "mean_difference": -2.38, "mean_absolute_difference_as_percent_of_the_mean_size": 3.9, "mean_absolute_difference_in_changes_between_members_as_percent_of_their_mean_size": 3.9}, "r²SCAN-D4 against ωB97M-V": {"on_each_member's_sign": {"agree": 4, "disagree": 0}, "on_each_pair's_order": {"agree": 5, "disagree": 0, "too_close_to_tell": 1}, "mean_difference": -12.1, "mean_absolute_difference_as_percent_of_the_mean_size": 20.0, "mean_absolute_difference_in_changes_between_members_as_percent_of_their_mean_size": 31.5}, "LC-ωPBE-D3(BJ) against ωB97M-V": {"on_each_member's_sign": {"agree": 4, "disagree": 0}, "on_each_pair's_order": {"agree": 5, "disagree": 0, "too_close_to_tell": 1}, "mean_difference": 8.77, "mean_absolute_difference_as_percent_of_the_mean_size": 14.5, "mean_absolute_difference_in_changes_between_members_as_percent_of_their_mean_size": 16.0}, "CCSD(T) against ωB97M-V": {"on_each_member's_sign": {"agree": 4, "disagree": 0}, "on_each_pair's_order": {"agree": 5, "disagree": 0, "too_close_to_tell": 1}, "mean_difference": 6.7, "mean_absolute_difference_as_percent_of_the_mean_size": 11.1, "mean_absolute_difference_in_changes_between_members_as_percent_of_their_mean_size": 17.8}, "ωB97M-V in C-PCM against ωB97M-V": {"on_each_member's_sign": {"agree": 4, "disagree": 0}, "on_each_pair's_order": {"agree": 5, "disagree": 0, "too_close_to_tell": 1}, "mean_difference": -6.33, "mean_absolute_difference_as_percent_of_the_mean_size": 11.3, "mean_absolute_difference_in_changes_between_members_as_percent_of_their_mean_size": 56.9}}}]}